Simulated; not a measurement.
{"series": "Diffusion of Sb along interfaces of Ir (fcc)", "what_changes": "the liner or cap", "about": "These values are gathered from the members' own records, and the series may have further members that aren't given here. A pair of members is compared in the methods that have both. The methods disagree on it if two put it in opposite orders, each by more than any stated margin, and it's otherwise too close to tell if one is within that margin. Signs are counted likewise. A percentage is null where the mean size is within the margin. Agreement between methods doesn't show that they're right.", "quantities": [{"quantity": "activation energy in the easiest direction, in eV", "methods_and_checks": ["r²SCAN forms and saddles in the DFT code, from a learned potential's search, with the other methods as single points on those structures, scaled to their own lattices. They're at 0 K, with one defect in a small periodic cell. Each activation energy counts from the lowest state in its own cell, so an interface that binds the mover can have a higher one than the crystal and still carry more. H, B, C, N and O were made to travel only as interstitials. Guests weren't tried inside the liner or cap. This sort missed its lab check, of activation energies along wires' interfaces. Differences between liners or caps were off by 0.39 eV, or 128% of their measured size. Real liners and caps are often amorphous, and ours are crystals."], "members": [{"member": "coincidence interface of Ir(111) with O-terminated α-quartz SiO2(0001)", "note": "For Sb in place of Ir, with one Ir vacancy, at the interface: in this narrow cell it can travel through its periodic image, by a closed row of displaced atoms or by leaving a part of itself behind, which is no lone defect's route. Such forms, and the hops whose proposed paths do so, were set aside. For Sb as an interstitial, or on a site beside an interstitial Ir atom, at the interface: in this narrow cell it can travel through its periodic image, by a closed row of displaced atoms or by leaving a part of itself behind, which is no lone defect's route. Such forms, and the hops whose proposed paths do so, were set aside. For Sb as an interstitial, or on a site beside an interstitial Ir atom, at the interface: the host can rebuild around it into a structure that is 0.24 eV lower in r²SCAN, at the relaxations' settings. That was set aside, so its forms here are only metastable, and a route through rebuilt ones might have a lower top.", "r²SCAN": 2.89, "PBEsol": 2.84, "RPBE": 2.5}, {"member": "coincidence interface of Ir(111) with Ti-terminated TiN(111)", "note": "For Sb in place of Ir, with one Ir vacancy, at the interface: the host can rebuild around it into a structure that is 0.57 eV lower in r²SCAN, at the relaxations' settings. That was set aside, so its forms here are only metastable, and a route through rebuilt ones might have a lower top.", "r²SCAN": 3.46, "PBEsol": 3.73, "RPBE": 3.24}], "agreement": {"margin": 0.05, "all methods": {"on_each_member's_sign": {"agree": 2, "disagree": 0}, "on_each_pair's_order": {"agree": 1, "disagree": 0}}, "PBEsol against r²SCAN": {"on_each_member's_sign": {"agree": 2, "disagree": 0}, "on_each_pair's_order": {"agree": 1, "disagree": 0}, "mean_difference": 0.11, "mean_absolute_difference_as_percent_of_the_mean_size": 5.0, "mean_absolute_difference_in_changes_between_members_as_percent_of_their_mean_size": 56.1}, "RPBE against r²SCAN": {"on_each_member's_sign": {"agree": 2, "disagree": 0}, "on_each_pair's_order": {"agree": 1, "disagree": 0}, "mean_difference": -0.305, "mean_absolute_difference_as_percent_of_the_mean_size": 9.6, "mean_absolute_difference_in_changes_between_members_as_percent_of_their_mean_size": 29.8}}}, {"quantity": "segregation energy of the lowest state, in eV (negative where it's bound)", "methods_and_checks": ["r²SCAN forms and saddles in the DFT code, from a learned potential's search, with the other methods as single points on those structures, scaled to their own lattices. They're at 0 K, with one defect in a small periodic cell. Each activation energy counts from the lowest state in its own cell, so an interface that binds the mover can have a higher one than the crystal and still carry more. H, B, C, N and O were made to travel only as interstitials. Guests weren't tried inside the liner or cap. This sort missed its lab check, of activation energies along wires' interfaces. Differences between liners or caps were off by 0.39 eV, or 128% of their measured size. Real liners and caps are often amorphous, and ours are crystals."], "members": [{"member": "coincidence interface of Ir(111) with O-terminated α-quartz SiO2(0001)", "note": "For Sb in place of Ir, with one Ir vacancy, at the interface: in this narrow cell it can travel through its periodic image, by a closed row of displaced atoms or by leaving a part of itself behind, which is no lone defect's route. Such forms, and the hops whose proposed paths do so, were set aside. For Sb as an interstitial, or on a site beside an interstitial Ir atom, at the interface: in this narrow cell it can travel through its periodic image, by a closed row of displaced atoms or by leaving a part of itself behind, which is no lone defect's route. Such forms, and the hops whose proposed paths do so, were set aside. For Sb as an interstitial, or on a site beside an interstitial Ir atom, at the interface: the host can rebuild around it into a structure that is 0.24 eV lower in r²SCAN, at the relaxations' settings. That was set aside, so its forms here are only metastable, and a route through rebuilt ones might have a lower top.", "r²SCAN": -2.4, "PBEsol": -2.42, "RPBE": -2.4}, {"member": "coincidence interface of Ir(111) with Ti-terminated TiN(111)", "note": "For Sb in place of Ir, with one Ir vacancy, at the interface: the host can rebuild around it into a structure that is 0.57 eV lower in r²SCAN, at the relaxations' settings. That was set aside, so its forms here are only metastable, and a route through rebuilt ones might have a lower top.", "r²SCAN": -0.43, "PBEsol": -0.44, "RPBE": -0.43}], "agreement": {"margin": 0.05, "all methods": {"on_each_member's_sign": {"agree": 2, "disagree": 0}, "on_each_pair's_order": {"agree": 1, "disagree": 0}}, "PBEsol against r²SCAN": {"on_each_member's_sign": {"agree": 2, "disagree": 0}, "on_each_pair's_order": {"agree": 1, "disagree": 0}, "mean_difference": -0.015, "mean_absolute_difference_as_percent_of_the_mean_size": 1.1, "mean_absolute_difference_in_changes_between_members_as_percent_of_their_mean_size": 0.5}, "RPBE against r²SCAN": {"on_each_member's_sign": {"agree": 2, "disagree": 0}, "on_each_pair's_order": {"agree": 1, "disagree": 0}, "mean_difference": 0.0, "mean_absolute_difference_as_percent_of_the_mean_size": 0.0, "mean_absolute_difference_in_changes_between_members_as_percent_of_their_mean_size": 0.0}}}, {"quantity": "activation energy in the easiest direction less the perfect crystal's, in eV", "methods_and_checks": ["r²SCAN forms and saddles in the DFT code, from a learned potential's search, with the other methods as single points on those structures, scaled to their own lattices. They're at 0 K, with one defect in a small periodic cell. Each activation energy counts from the lowest state in its own cell, so an interface that binds the mover can have a higher one than the crystal and still carry more. H, B, C, N and O were made to travel only as interstitials. Guests weren't tried inside the liner or cap. This sort missed its lab check, of activation energies along wires' interfaces. Differences between liners or caps were off by 0.39 eV, or 128% of their measured size. Real liners and caps are often amorphous, and ours are crystals."], "members": [{"member": "coincidence interface of Ir(111) with O-terminated α-quartz SiO2(0001)", "note": "For Sb in place of Ir, with one Ir vacancy, at the interface: in this narrow cell it can travel through its periodic image, by a closed row of displaced atoms or by leaving a part of itself behind, which is no lone defect's route. Such forms, and the hops whose proposed paths do so, were set aside. For Sb as an interstitial, or on a site beside an interstitial Ir atom, at the interface: in this narrow cell it can travel through its periodic image, by a closed row of displaced atoms or by leaving a part of itself behind, which is no lone defect's route. Such forms, and the hops whose proposed paths do so, were set aside. For Sb as an interstitial, or on a site beside an interstitial Ir atom, at the interface: the host can rebuild around it into a structure that is 0.24 eV lower in r²SCAN, at the relaxations' settings. That was set aside, so its forms here are only metastable, and a route through rebuilt ones might have a lower top.", "r²SCAN": -0.87, "PBEsol": -1.25, "RPBE": -1.01}, {"member": "coincidence interface of Ir(111) with Ti-terminated TiN(111)", "note": "For Sb in place of Ir, with one Ir vacancy, at the interface: the host can rebuild around it into a structure that is 0.57 eV lower in r²SCAN, at the relaxations' settings. That was set aside, so its forms here are only metastable, and a route through rebuilt ones might have a lower top.", "r²SCAN": -0.29, "PBEsol": -0.36, "RPBE": -0.27}], "agreement": {"margin": 0.05, "all methods": {"on_each_member's_sign": {"agree": 2, "disagree": 0}, "on_each_pair's_order": {"agree": 1, "disagree": 0}}, "PBEsol against r²SCAN": {"on_each_member's_sign": {"agree": 2, "disagree": 0}, "on_each_pair's_order": {"agree": 1, "disagree": 0}, "mean_difference": -0.225, "mean_absolute_difference_as_percent_of_the_mean_size": 38.8, "mean_absolute_difference_in_changes_between_members_as_percent_of_their_mean_size": 53.4}, "RPBE against r²SCAN": {"on_each_member's_sign": {"agree": 2, "disagree": 0}, "on_each_pair's_order": {"agree": 1, "disagree": 0}, "mean_difference": -0.06, "mean_absolute_difference_as_percent_of_the_mean_size": 13.8, "mean_absolute_difference_in_changes_between_members_as_percent_of_their_mean_size": 27.6}}}, {"quantity": "activation energy of that mover's dilute flux in the easiest direction less the perfect crystal's, in eV (with the segregation energy counted)", "methods_and_checks": ["r²SCAN forms and saddles in the DFT code, from a learned potential's search, with the other methods as single points on those structures, scaled to their own lattices. They're at 0 K, with one defect in a small periodic cell. Each activation energy counts from the lowest state in its own cell, so an interface that binds the mover can have a higher one than the crystal and still carry more. H, B, C, N and O were made to travel only as interstitials. Guests weren't tried inside the liner or cap. This sort missed its lab check, of activation energies along wires' interfaces. Differences between liners or caps were off by 0.39 eV, or 128% of their measured size. Real liners and caps are often amorphous, and ours are crystals."], "members": [{"member": "coincidence interface of Ir(111) with O-terminated α-quartz SiO2(0001)", "note": "For Sb in place of Ir, with one Ir vacancy, at the interface: in this narrow cell it can travel through its periodic image, by a closed row of displaced atoms or by leaving a part of itself behind, which is no lone defect's route. Such forms, and the hops whose proposed paths do so, were set aside. For Sb as an interstitial, or on a site beside an interstitial Ir atom, at the interface: in this narrow cell it can travel through its periodic image, by a closed row of displaced atoms or by leaving a part of itself behind, which is no lone defect's route. Such forms, and the hops whose proposed paths do so, were set aside. For Sb as an interstitial, or on a site beside an interstitial Ir atom, at the interface: the host can rebuild around it into a structure that is 0.24 eV lower in r²SCAN, at the relaxations' settings. That was set aside, so its forms here are only metastable, and a route through rebuilt ones might have a lower top.", "r²SCAN": -3.26, "PBEsol": -3.68, "RPBE": -3.4}, {"member": "coincidence interface of Ir(111) with Ti-terminated TiN(111)", "note": "For Sb in place of Ir, with one Ir vacancy, at the interface: the host can rebuild around it into a structure that is 0.57 eV lower in r²SCAN, at the relaxations' settings. That was set aside, so its forms here are only metastable, and a route through rebuilt ones might have a lower top.", "r²SCAN": -0.73, "PBEsol": -0.8, "RPBE": -0.7}], "agreement": {"margin": 0.05, "all methods": {"on_each_member's_sign": {"agree": 2, "disagree": 0}, "on_each_pair's_order": {"agree": 1, "disagree": 0}}, "PBEsol against r²SCAN": {"on_each_member's_sign": {"agree": 2, "disagree": 0}, "on_each_pair's_order": {"agree": 1, "disagree": 0}, "mean_difference": -0.245, "mean_absolute_difference_as_percent_of_the_mean_size": 12.3, "mean_absolute_difference_in_changes_between_members_as_percent_of_their_mean_size": 13.8}, "RPBE against r²SCAN": {"on_each_member's_sign": {"agree": 2, "disagree": 0}, "on_each_pair's_order": {"agree": 1, "disagree": 0}, "mean_difference": -0.055, "mean_absolute_difference_as_percent_of_the_mean_size": 4.3, "mean_absolute_difference_in_changes_between_members_as_percent_of_their_mean_size": 6.7}}}]}